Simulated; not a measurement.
{"material": "MgB2", "structure_type": "space group P6/mmm", "space_group": "P6/mmm (191)", "method": "Plane-wave PAW DFT in our DFT code, on a perfect, fully ordered crystal. r²SCAN, PBEsol and RPBE each relaxed it at 0 K within its space group, and searched its primitive cell for a lower electronic or magnetic state. Each keeps its own lattice. The main method is r²SCAN, whose lattice and moments any further method takes, with no such search. Spin–orbit coupling is left out unless it's named. The values are thermal means at 295 K over the interpolated bands' Fermi surface, of both spins. ρλ is the resistivity times the mean free path if every state has the same path, and at equal specularity and reflection a lower one usually means that walls and grain boundaries cost less. Its mean is that of the mean conductivity. The ballistic conductance is per area of the named plane. Sheets are counted in the double-zone scheme where the space group sticks bands together. VASP's values are at 0 K, by linear tetrahedra on its own bands. These values have no lab check of their own.", "conventional_cell_by_method": {"r²SCAN": {"a_A": 3.0684, "c_A": 3.5112}, "PBEsol": {"a_A": 3.0636, "c_A": 3.4976}, "RPBE": {"a_A": 3.0954, "c_A": 3.5601}}, "primitive_cell_in_r²SCAN": {"vectors_A": [[3.0684, 0.0, 0.0], [-1.5342, 2.6573, 0.0], [0.0, 0.0, 3.5112]], "fractional_sites": [["Mg", 0.0, 0.0, 0.0], ["B", 0.3333, 0.6667, 0.5], ["B", 0.6667, 0.3333, 0.5]]}, "doubts": ["Some of these results are doubtful; see the notes after them."], "by_method": {"r²SCAN": {"rho_lambda_1e-16_ohm_m2": {"along a": 8.58, "along c": 11.1, "mean": 9.27}, "ballistic_conductance_1e15_S_m2": {"(0001)": 0.686, "(10-10)": 0.839, "(11-20)": 0.842, "(10-11)": 0.805, "mean over all planes": 0.809}, "area_of_both_spins_per_A2": 33.0, "mean_speed_1e5_m_s": 9.59, "states_per_eV_and_atom": 0.218}, "PBEsol": {"rho_lambda_1e-16_ohm_m2": {"along a": 8.35, "along c": 10.4, "mean": 8.95}, "ballistic_conductance_1e15_S_m2": {"(0001)": 0.721, "(10-10)": 0.866, "(11-20)": 0.866, "(10-11)": 0.834, "mean over all planes": 0.838}, "area_of_both_spins_per_A2": 34.2, "mean_speed_1e5_m_s": 9.29, "states_per_eV_and_atom": 0.231}, "RPBE": {"rho_lambda_1e-16_ohm_m2": {"along a": 8.64, "along c": 11.1, "mean": 9.34}, "ballistic_conductance_1e15_S_m2": {"(0001)": 0.68, "(10-10)": 0.834, "(11-20)": 0.834, "(10-11)": 0.799, "mean over all planes": 0.803}, "area_of_both_spins_per_A2": 32.7, "mean_speed_1e5_m_s": 9.11, "states_per_eV_and_atom": 0.235}, "r²SCAN with spin–orbit coupling": {"rho_lambda_1e-16_ohm_m2": {"along a": 8.58, "along c": 11.0, "mean": 9.26}, "ballistic_conductance_1e15_S_m2": {"(0001)": 0.688, "(10-10)": 0.84, "(11-20)": 0.843, "(10-11)": 0.806, "mean over all planes": 0.81}, "area_of_both_spins_per_A2": 33.0, "mean_speed_1e5_m_s": 9.59, "states_per_eV_and_atom": 0.218}, "LAK": {"rho_lambda_1e-16_ohm_m2": {"along a": 8.79, "along c": 10.9, "mean": 9.41}, "ballistic_conductance_1e15_S_m2": {"(0001)": 0.691, "(10-10)": 0.823, "(11-20)": 0.825, "(10-11)": 0.794, "mean over all planes": 0.797}, "area_of_both_spins_per_A2": 32.5, "mean_speed_1e5_m_s": 9.69, "states_per_eV_and_atom": 0.214}, "TASK": {"rho_lambda_1e-16_ohm_m2": {"along a": 8.66, "along c": 12.2, "mean": 9.59}, "ballistic_conductance_1e15_S_m2": {"(0001)": 0.634, "(10-10)": 0.82, "(11-20)": 0.833, "(10-11)": 0.778, "mean over all planes": 0.782}, "area_of_both_spins_per_A2": 31.9, "mean_speed_1e5_m_s": 10.1, "states_per_eV_and_atom": 0.201}, "HSE06": {"rho_lambda_1e-16_ohm_m2": {"along a": 9.37, "along c": 10.6, "mean": 9.75}, "ballistic_conductance_1e15_S_m2": {"(0001)": 0.706, "(10-10)": 0.784, "(11-20)": 0.782, "(10-11)": 0.767, "mean over all planes": 0.769}, "area_of_both_spins_per_A2": 31.4, "mean_speed_1e5_m_s": 10.3, "states_per_eV_and_atom": 0.197}, "r²SCAN in VASP": {"rho_lambda_1e-16_ohm_m2": {"along a": 8.63, "along c": 11.0, "mean": 9.31}, "ballistic_conductance_1e15_S_m2": {"(0001)": 0.688, "(10-10)": 0.834, "(11-20)": 0.84, "(10-11)": 0.803, "mean over all planes": 0.806}, "area_of_both_spins_per_A2": 32.8, "mean_speed_1e5_m_s": 9.56, "states_per_eV_and_atom": 0.218}}, "mean_rho_lambda": {"range_across_methods_as_percent_of_their_mean": 8.6, "over_copper's_in_the_same_functional": {"r²SCAN": 1.41, "PBEsol": 1.37, "RPBE": 1.35, "r²SCAN with spin–orbit coupling": 1.41, "LAK": 1.43, "TASK": 1.46, "HSE06": 1.48, "r²SCAN in VASP": 1.42}}, "sheets_in_r²SCAN_at_0_K_with_at_least_1_percent_of_the_area": [{"copies": 1, "form": "open", "percent_of_the_area": 42.0, "mean_speed_1e5_m_s": 11.5}, {"copies": 1, "form": "open", "percent_of_the_area": 26.0, "mean_speed_1e5_m_s": 9.41}, {"copies": 1, "form": "open", "percent_of_the_area": 19.0, "mean_speed_1e5_m_s": 6.05}, {"copies": 1, "form": "open", "percent_of_the_area": 13.0, "mean_speed_1e5_m_s": 8.79}], "percent_of_the_projected_states_within_0.1_eV_of_the_Fermi_level_in_r²SCAN": {"Mg s": 4, "Mg p": 3, "Mg d": 1, "B s": 1, "B p": 91}, "notes_on_the_results": {"doubts": ["In PBEsol the program warned that its phonons hadn't converged with their meshes."]}, "run_times": ["r²SCAN relaxation of the crystal, with a search for lower electronic states, in our DFT code (3 atoms): 21 s on 16 vCPUs (AMD EPYC).", "PBEsol relaxation of the crystal, with a search for lower electronic states, in our DFT code (3 atoms): 36 s on 32 vCPUs (Intel Xeon).", "RPBE relaxation of the crystal, with a search for lower electronic states, in our DFT code (3 atoms): 66 s on 32 vCPUs (Intel Xeon).", "r²SCAN Fermi surface, in our DFT code (3 atoms): 9 s on 16 vCPUs (AMD EPYC 9755).", "PBEsol Fermi surface, in our DFT code (3 atoms): 5 s on 16 vCPUs (AMD EPYC).", "RPBE Fermi surface, in our DFT code (3 atoms): 7 s on 16 vCPUs (Intel Xeon).", "r²SCAN with spin–orbit coupling Fermi surface, in our DFT code (3 atoms): 13 s on 16 vCPUs (Intel Xeon).", "LAK Fermi surface, in our DFT code (3 atoms): 7 s on 16 vCPUs (Intel Xeon 6975P-C).", "TASK Fermi surface, in our DFT code (3 atoms): 8 s on 16 vCPUs (Intel Xeon).", "HSE06 Fermi surface, in our DFT code (3 atoms): 8 s on 16 vCPUs (Intel Xeon 6975P-C)."]}